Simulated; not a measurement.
{"formula": "Ti6SiAs2", "space_group": "P-62m", "property": "orbital make-up of the electronic states", "method": {"name": "r²SCAN, with Löwdin's projections of the states", "program": "our DFT code", "known_error": "In our tests on 61 crystals, our DFT code and VASP agreed within 0.05 eV on a centre and 1 point on a share nine times in ten, but another choice of orbitals often changes a share by 10 to 60% of itself, and typically moves a centre by 0.1 eV, or by 0.3 for an early metal's d and 0.7 for a metal's p."}, "notes": ["Our DFT code projects the states on free atoms' orbitals, made orthogonal by Löwdin's method, and our own script averages over energy, so counts and shares are approximate.", "A shell's centre is the mean energy of the middle 80% of its filled states, over all its element's atoms, and its marks are the means around their 10% and 90% points. Its count includes its share of the bonds, so a formally empty shell has one too.", "Energies are from the Fermi level, and states are counted down to −17 eV. A shell may have gaps between its marks, so its centre is a mean and needn't be a level. Weight in a distant band can pull a mark far out, and the centre too.", "Densities of states are of both spins, and are converged to about 5%, except beside narrow peaks and in dips. Those at the Fermi level are averaged over about 0.1 eV, so beside a steep edge they take in its tail.", "The rest of the states lies in shells that aren't named, such as most elements' outer s, or in no orbital, as between the atoms. Most metals' empty p shells aren't projected on, so their neighbours' counts and shares take in part of that weight."], "values": {"filled_shells": {"Ti 3d": {"electrons_per_atom": 3.0, "centre_eV": -1.84, "lower_mark_eV": -5.0, "upper_mark_eV": -0.6}, "Si 3p": {"electrons_per_atom": 3.2, "centre_eV": -3.36, "lower_mark_eV": -5.1, "upper_mark_eV": -2.2}, "As 4s": {"electrons_per_atom": 1.5, "centre_eV": -12.22, "lower_mark_eV": -12.8, "upper_mark_eV": -10.5}, "As 4p": {"electrons_per_atom": 3.9, "centre_eV": -4.33, "lower_mark_eV": -5.8, "upper_mark_eV": -2.7}}, "states_at_the_fermi_level_per_eV_per_atom": 0.31, "mean_states_per_eV_per_atom_in_ranges_from_the_fermi_level": {"−1.5 to 0 eV": 0.91, "−0.3 to 0 eV": 0.29, "0 to 0.3 eV": 0.66, "0 to 1.5 eV": 0.96}, "shares_at_the_fermi_level_percent": {"Ti 3d": 91, "As 4p": 2, "Si 3p": 1, "the rest": 6}, "states_at_the_fermi_level_per_eV_per_atom_of_its_element": {"Ti 3d": 0.43, "Si 3p": 0.031, "As 4s": 0.002, "As 4p": 0.032}}, "structure": {"cell": {"a": 6.756, "c": 3.614}, "sites": [["Ti", "3f", 0.4035, 0, 0], ["Ti", "3g", 0.751, 0, 0.5], ["Si", "1a", 0, 0, 0], ["As", "2d", "1/3", "2/3", 0.5]], "relaxed_in": "r²SCAN", "starting_structure": "a guess, made by putting other elements into another crystal's structure, and relaxing or resizing it with learned potentials"}, "ground_state": {"method": "r²SCAN", "program": "our DFT code", "energy_above_hull_meV_per_atom": 0, "magnetic_order": "none"}, "notes_on_the_results": {"notes": ["Within 1.5 eV of the Fermi level the density of states, per eV and atom and averaged over about 0.1 eV, is highest (1.92) at +0.35 eV. It stays above half of that from +0.23 to +0.58 eV. Within 1.5 eV of the Fermi level it is lowest (0.27) at −0.30 eV."]}, "run_times": {"this_property": ["Our DFT code, r²SCAN single point with density of states (9 atoms, 360 k-points, 2,178-point k-mesh for the density of states): 64 s on 4 vCPUs (AMD EPYC)."]}}